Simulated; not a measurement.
{"reaction": "MoCl4 + CH3OH → MoH(CH3O)Cl4", "what": "Oxidative addition in the gas: the metal inserts into the O–H bond of CH3OH.", "about": "One reaction of two uncharged molecules in the gas. The first is a precursor for atomic layer or chemical vapour deposition, a fragment of one or the product of its earlier exchanges, and the other a co-reactant, etchant, by-product or radical that it may meet. Such reactions run where doses overlap, and are only analogues of those on a surface. The reaction was listed by rule, so the same pair may react faster in another way, and its molecules may never have been made. Each is taken as a monomer, though some, such as BH3 and many of Al's, dimerise. Formulas show which atoms are joined, and no multiple bonds.", "method": {"program": "PySCF 2.15.1, in Gaussian basis sets with density fitting. Elements beyond Kr have scalar-relativistic core potentials, and lighter ones no relativity.", "search": "The learned potential OrbMol-v2 searched each molecule's shapes, conformers and spins. It sought the path from random guesses with the bonds half made, and by drawing the free molecules together, and followed each saddle down on both sides. Isomers of one complex are taken to interconvert freely.", "structures": "The lowest few forms of each molecule and the lowest path's saddles were relaxed in ωB97X-D3(BJ), in def2-TZVP with def2-SVP on C and H. So were that path's intermediates, and the reactants' complex and the deepest one where the potential binds them by over 34 kJ/mol, in one whole spin. That functional also gave the harmonic vibrations (by finite differences), the dipoles, the Mayer bond orders and the Hirshfeld charges, whose free atoms are spherical, spin-restricted Hartree–Fock ones.", "energies": "Single points on those structures in def2-TZVPD, with no counterpoise correction. ωB97M-V is the main method, and each molecule has the spin that is lowest in it. Open shells are unrestricted, and so is a singlet saddle, pair's complex or molecule with a partly filled d shell, where ωB97X-D3(BJ) finds that lower. Those states were tested for stability only in that functional, from which the others start. The d⁰ molecules of Cr, Ru and Os were tested too, unless a doubt says otherwise, but are taken as open shells only where all four functionals prefer that by 8 kJ/mol or more, since exact exchange favours it. Other singlet molecules are restricted and untested. r²SCAN has no exact exchange, and usually puts barriers too low. Spin–orbit coupling is left out, but for the levels of free O, OH and halogen atoms, which are from separate first-order PBE0 runs in our DFT code.", "CCSD(T)": "On restricted Hartree–Fock orbitals with a frozen core, in def2-TZVPP, plus MP2's change on going to def2-QZVPP. It isn't extrapolated to a complete basis. Transition metals' outer s and p shells, and the d shells of Ga to Br and In to I, are correlated in these valence bases with no counterpoise correction, which overbinds their saddles and complexes (by up to 26 kJ/mol, or 39%, in a few tests in MP2).", "thermal_terms": "Ideal gases at 1 bar, of rigid rotors with unscaled harmonic vibrations, each in one conformer. The entropy of modes under about 100 cm⁻¹ is damped by Grimme's formula. All the methods share these terms.", "rates": "Transition-state theory from the free reactants over each saddle, with Eckart's tunnelling. That is in series with their meeting, as hard spheres 5 Å across, and with the products' parting, by detailed balance with such a meeting (or for a single product, with its falling apart at kT/h). They're forward rates, in the limit of high pressure, with any complex in a steady state. An error of 10 kJ/mol changes one eightfold at 300 °C. The shared entropies' error can be tenfold too, and isn't in the spread."}, "known_errors": ["Against measurements on small molecules, ωB97M-V missed three of our five marks. Its reaction enthalpies are off by 7 kJ/mol on average (8%) in 27 cases with no transition metal, which passed, and by 20 (24%) in 14 with one, which missed. Its 16 rates of abstraction are off threefold on average, which passed. Its 12 other rates are off twentyfold, and their changes between like cases by 106%, which missed. The worst are its only two of transition metals: Ti(NMe2)4 with NH3 is ten million times too slow, for no known reason, and Fe(CO)4 with H2, which changes spin, 20,000 times too fast. Its 20 activation energies are off by 7 kJ/mol (42%), which missed. In that order CCSD(T), which lacks that Ti case, is off by 6%, 16%, elevenfold, eightfold and 21%. Four more cases have no calculated rate. Nearly all the rates are of silanes and germanes, and none is of Mo, W, Ru, Rh or Ir, nor of an exchange between centres, a silylation, an addition to an oxo or a transfer of O.", "In 47 random cases with a rate, most of them small, a separate search from other random starts gave one over ten times higher in 1 (2%), by 300,000 times, and over ten times lower in 2.", "DFT refines only the potential's lowest saddle for a stage, unless that fails. "], "molecules": {"MoCl4": {"spin": "triplet", "other_spins_over_it_kJ_mol": {"singlet, as one determinant that mixes spins (⟨S²⟩ is 1.00 in ωB97M-V), so the pure spin's gap can be twice this": {"ωB97M-V": 33.9, "PW6B95-D3(BJ)": 32.3, "PBE0-D3(BJ)": 35.2, "r²SCAN-D4": 42.2}}, "charges_e": ["Mo +0.61"], "dipole_D": 0.01, "symmetry_number": 12}, "CH3OH": {"spin": "singlet", "reacting_bonds": ["O–H 0.96 Å, order 0.98"], "charges_e": ["O -0.26"], "dipole_D": 1.78, "symmetry_number": 1}, "MoH(CH3O)Cl4": {"spin": "singlet", "reacting_bonds": ["Mo–O 1.81 Å, order 1.14", "Mo–H 1.62 Å, order 0.88"], "charges_e": ["Mo +0.72"], "dipole_D": 2.96, "symmetry_number": 1}}, "the_parted_bond_in_the_product": "O–H 3.22 Å, order 0.00", "reaction_enthalpy_at_298_K_kJ_mol": {"ωB97M-V": 126.7, "PW6B95-D3(BJ)": 104.0, "PBE0-D3(BJ)": 102.9, "r²SCAN-D4": 57.9, "CCSD(T)": 91.3, "range": "68.8 kJ/mol, 71% of their mean size", "signs": "agree"}, "of_which_zero_point_kJ_mol": 0.9, "reaction_entropy_at_298_K_J_mol_K": -167.9, "ωB97M-V_reaction_free_energy_at_1_bar_kJ_mol": {"100 °C": 189.4, "200 °C": 206.1, "300 °C": 222.6, "400 °C": 238.9}, "paths": [{"whole_spin": "singlet", "tries": 192, "path": "The lowest found. A lower one may exist.", "stages": [{"saddle_between": "the reactants' complex and the product, by descents in DFT", "imaginary_mode_cm-1": "1089i", "enthalpy_over_the_free_reactants_at_298_K_kJ_mol": {"ωB97M-V": 212.5, "PW6B95-D3(BJ)": 192.5, "PBE0-D3(BJ)": 191.4, "r²SCAN-D4": 154.6, "CCSD(T)": 177.9, "range": "57.9 kJ/mol, 31% of their mean size", "signs": "agree"}, "of_which_zero_point_kJ_mol": -5.8, "entropy_at_298_K_J_mol_K": -170.3, "parting": ["O–H 1.45 Å, order 0.16"], "forming": ["Mo–O 2.04 Å, order 0.74", "Mo–H 1.63 Å, order 0.71"], "charge_on_the_first_reactants_atoms_e": 0.09, "structure_Å": "Mo 0.00 0.00 0.00; Cl 2.09 0.60 -0.59; Cl -0.59 -0.01 2.15; Cl 0.66 -2.17 -0.14; Cl -1.83 -0.42 -1.21; C 0.28 2.87 1.07; H 0.37 2.46 2.09; H 1.29 3.08 0.68; H -0.29 3.81 1.11; O -0.40 1.99 0.20; H -0.14 1.25 -1.03"}]}, {"whole_spin": "triplet", "tries": 240, "path": "None was found, which doesn't show that the reaction is slow.", "lowest_complexes_found": [{"what": "the reactants' complex", "enthalpy_over_the_free_reactants_at_298_K_kJ_mol": {"ωB97M-V": -78.5, "PW6B95-D3(BJ)": -70.0, "PBE0-D3(BJ)": -70.3, "r²SCAN-D4": -71.5, "range": "8.5 kJ/mol, 12% of their mean size", "signs": "agree"}, "entropy_at_298_K_J_mol_K": -145.3, "parting": ["O–H 0.97 Å, order 0.94"], "forming": ["Mo–O 2.26 Å, order 0.28", "Mo–H 2.76 Å, order 0.00"], "charge_on_the_first_reactants_atoms_e": -0.19, "spin_on_them": 1.96}]}], "rates": {"whole_spin": "singlet", "caution": "Some of these results are doubtful; see the notes after them.", "°C": [100, 200, 300, 400], "log10_rate_constant_cm3_per_molecule_and_s": {"ωB97M-V": [-44.7, -38.3, -34.1, -31.1], "PW6B95-D3(BJ)": [-41.9, -36.1, -32.3, -29.5], "PBE0-D3(BJ)": [-41.7, -36.0, -32.2, -29.4], "r²SCAN-D4": [-36.6, -31.9, -28.8, -26.6], "CCSD(T)": [-39.8, -34.5, -30.9, -28.4], "range": [8.1, 6.4, 5.3, 4.5]}, "ωB97M-V_log10_chance_per_collision": [-35.3, -29.0, -24.8, -21.8], "ωB97M-V_limited_at_300_°C_by": "a saddle", "ωB97M-V_tunnelling_factor_at_the_highest_saddle": [2.3, 1.7, 1.4, 1.3], "notes_on_the_results": {"caution": ["The triplet path has no rate, and may lie lower, so the real rate may be far higher than the one given."]}}, "doubts": ["A single product has to lose its energy in collisions, so at a reactor's low pressure the rate can be far lower, or the product may fall apart in another way.", "Some of these results are doubtful; see the notes after them."], "notes_on_the_results": {"doubts": ["The rate is the singlet path's, which the reactants in their lowest spins can reach only by a change of spin. That crossing wasn't calculated, and can make it far slower.", "The triplet path has no rate, and may lie lower, so the real rate may be far higher than the one given.", "The product's values are for its lowest isomer, whose new ligands are 139° apart. The path may end in a higher isomer that has them side by side, and no way between the two was sought."]}, "run_times": ["search over shapes, conformers and spins, with the learned potential OrbMol-v2, 3 runs (5 to 11 atoms): 12 to 42 s each on 4 vCPUs (AMD EPYC).", "ωB97X-D3(BJ) relaxations and vibrations, and single points in four functionals, in PySCF (5 atoms): 1,090 s on 16 vCPUs (AMD EPYC).", "ωB97X-D3(BJ) relaxations and vibrations, and single points in four functionals, in PySCF (6 atoms): 31 s on 4 vCPUs (AMD EPYC).", "ωB97X-D3(BJ) relaxations and vibrations, and single points in four functionals, in PySCF (11 atoms): 1,362 s on 8 vCPUs (AMD EPYC).", "search for a reaction's path, with the learned potential OrbMol-v2, 4 runs (11 atoms): 215 to 377 s each on 16 vCPUs (AMD EPYC).", "ωB97X-D3(BJ) saddle search and vibrations, and single points in four functionals, in PySCF (11 atoms): 1,948 s on 8 vCPUs (Intel Xeon).", "CCSD(T) in a triple-zeta basis, and MP2 in that and a quadruple-zeta one, in PySCF, 3 runs (5 to 11 atoms): 1,144 to 3,677 s each on 16 vCPUs (AMD EPYC, Intel Xeon).", "ωB97X-D3(BJ) relaxation of a complex, its vibrations, and single points in four functionals, in PySCF (11 atoms): 1,251 s on 8 vCPUs (Intel Xeon).", "CCSD(T) in a triple-zeta basis, and MP2 in that and a quadruple-zeta one, in PySCF (6 atoms): 21 s on 4 vCPUs (AMD EPYC)."]}